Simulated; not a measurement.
{"series": "Thermal ALD from Ni(dmap)2 and AlH(CH3)2", "what_changes": "the film or its face", "about": "These values are gathered from the members' own records, and the series may have further members that aren't given here. A pair of members is compared in the methods that have both. The methods disagree on it if two put it in opposite orders, each by more than any stated margin, and it's otherwise too close to tell if one is within that margin. Signs are counted likewise. A percentage is null where the mean size is within the margin. Agreement between methods doesn't show that they're right.", "quantities": [{"quantity": "the lowest temperature at which the precursor by itself goes on depositing its metal, or a carbide, nitride, oxide or phosphide of it, in K", "methods_and_checks": ["Our own mean-field simulations of thermal ALD on one face of the film, every 25 °C from 50 to 650 °C, with rate constants from plane-wave DFT: rev-vdW-DF2's structures and vibrations, and each functional's single points. Doses are 10 Pa of the precursor for 2 s and 100 Pa of each co-reactant for 10 s. optB88-vdW is close kin to rev-vdW-DF2, and RPBE has no dispersion, which can give a molecule a false barrier to landing. The model has only the film's own surface and buries free carbon only where a quantity says so, so it can miss the decomposition that ends a real window. It assumes that by-products never return, so that an uphill cycle can run, that a dose of Si or B limits itself, and that just one layer of a compound film can react in a cycle, and mixes freely. It also assumes that H and a co-reactant's own species don't crowd the precursor's, though in DFT's layers they do. Many windows rest on that, so a note gives rev-vdW-DF2's value with shared crowding where it differs. Each cycle has its own list of steps, whose choice can change a carbon-bearing precursor's growth hundreds of times, and decide whether there is any. A full layer can jam, since a step's products need their whole size in it, which can give a false lack of growth. Growth can be very sensitive to those sizes: making one residue 7% smaller cut one cycle's a hundredfold, and giving fragments that differ only in H their own sizes, in place of one, moved some onsets by over 200 K, in several functionals alike. Growth counts as the film's where it's near its composition, the precursor doesn't go on depositing with its residues, and no one foreign solid stays favoured, with over one atom a nm² of its foreign elements on the face, through all the doses (in unlimited growth, the precursor's) of the last cycle, or of most of the last ones where they swing. One usually is after some dose, so a real film may be impure. Growth doesn't count as self-limited where a longer dose of the precursor, or of a co-reactant with Al or Zn, was found to raise the deposit steeply, to several layers. All four functionals put every checked deposition from a halide, a carbonyl or RuO4 too far uphill, by about half of its enthalpy's mean size, so a lack of growth, or etching, may be false even where they agree. This model missed our pass mark against published processes (70% of each outcome right, and temperatures within 50 K, better than guessing their median and 75% in order). So did an earlier version, whose cases guided its changes. It ran at its own doses, on flat faces, and is fitted to no case, but wasn't built blind to any. Growth counted, self-limited or not, at any temperature that the paper tried, unless one foreign solid stayed favoured. The figures are rev-vdW-DF2's. Its new cases are too few for a pass. Of 6 processes that grew the metal, it grew it in 3, but all of those are just old cases with one more dose. In 6 that grew an oxide or a nitride, it grew no metal, but nothing else either. For 7 precursors, its temperatures of decomposition were a mean 219 K from the published ones (42% of the absolute temperature; +162 K with its sign), or 120 K (23%; +40 K) if their carbon can become graphite, against 85 K for guessing their median. Many of the published ones are only upper bounds, and one is disputed. On the old cases, which are no test of the changes, it grew the metal in 19 of the 24 that did (RPBE in 4, and rev-vdW-DF2 in 2 if every adsorbate crowds every other), and wrongly in 3 of the 11 that didn't. It was off by 78 K (16%; +58 K) in 18 lowest reported temperatures of growth, against 47 K for guessing, and by 267 K (50%; +255 K) in 8 of decomposition, or 126 K (24%; +37 K) with graphite, against 86 K. Temperatures outside 50 to 650 °C count as those ends, and without graphite 9 of the 15 precursors didn't decompose below 650 °C. Most of the processes that grew the metal burn the ligands of Ru, Rh or Ir, and none confirms the model's growth from a chloride, or of a silicide or an aluminide. The model also missed our pass mark on published processes for Co, Cu, Ni, Pt, W and four nitrides, with no silicide or aluminide among them. They were listed beforehand, but the model was then changed after runs on closely related cycles, and a few weren't calculated. In rev-vdW-DF2 it grew the metal in 13 of 15 that did (7 if every adsorbate crowds every other, and 4 in RPBE), though two of those were only a Cu precursor's own decomposition. The count stayed at 13 until more of nitrogen's steps were added, which made it 14, but that came after these results had been seen, so the gain is no test. It grew the metal in just 2 of 12 more that had been set aside as poorer tests. It grew a conducting nitride in 2 of 10 that did, and only from 450 °C. Of 28 that gave an oxide, another nitride or nothing, it wrongly grew the conductor in 11 (4 with that crowding), and nothing in 14. With O₂ or O₃ as the only co-reactant, all 12 processes of Co, Cu, Ni and W really gave oxides, but it gave the metal in 7. It was off by a mean 122 K (23% of the absolute temperature; +89 K with its sign) in 11 lowest reported temperatures of growth, most of all on the nitrides, against 79 K for guessing their median. In 11 temperatures of decomposition, many only bounds and none on Cu or Ni, it was off by 264 K (51%; +264 K), or 135 K (26%; +84 K) with graphite, against 66 K. Those figures count as 650 °C the 2 that didn't grow below that, and the 7 that didn't decompose (1 with graphite)."], "members": [{"member": "NiAl(100)", "note": "Perhaps lower in rev-vdW-DF2, r²SCAN+rVV10 and optB88-vdW. With shared crowding, 373 K. Any metal from the precursor by itself grows at this compound face's rates, though it would soon cover the face, so such growth may be false. As the precursor lands, a ligand already lets go of much of its hold on the metal, so its binding includes that, and its first barriers aren't those of the whole molecule. Whether a search finds such a form is partly chance, and can make similar precursors' binding differ by over 2 eV. The precursor's carbon has no sink in the model's main runs, so any that stays shuts the face, and limits the growth by assumption. A lack of deposition by the precursor alone, or a window's upper end, is therefore no sign that it's stable. In the other limit, if its carbon can also become graphite with no barrier, which may be too easy, the precursor alone first goes on depositing at 50 °C in rev-vdW-DF2. Only bare C atoms and chains become graphite, so any other fragments can jam the face, and delay that by over 100 K. Near or below the simulated amounts of O*, DFT's layers rebuild the face or react, so their saturation is unsure, and a real face may go on reacting.", "rev-vdW-DF2": 323.0, "r²SCAN+rVV10": 323.0, "optB88-vdW": 323.0, "RPBE": 398.0}, {"member": "NiAl(110)", "note": "No temperature can be given in RPBE. With shared crowding, 398 K. Any metal from the precursor by itself grows at this compound face's rates, though it would soon cover the face, so such growth may be false. The precursor's carbon has no sink in the model's main runs, so any that stays shuts the face, and limits the growth by assumption. A lack of deposition by the precursor alone, or a window's upper end, is therefore no sign that it's stable. In the other limit, if its carbon can also become graphite with no barrier, which may be too easy, the precursor alone first goes on depositing at 75 °C in rev-vdW-DF2. Only bare C atoms and chains become graphite, so any other fragments can jam the face, and delay that by over 100 K.", "rev-vdW-DF2": 348.0, "optB88-vdW": 398.0}, {"member": "Ni₂Al₃(10-11)", "note": "Any metal from the precursor by itself grows at this compound face's rates, though it would soon cover the face, so such growth may be false. As the precursor lands, a ligand already lets go of much of its hold on the metal, so its binding includes that, and its first barriers aren't those of the whole molecule. Whether a search finds such a form is partly chance, and can make similar precursors' binding differ by over 2 eV. The precursor's carbon has no sink in the model's main runs, so any that stays shuts the face, and limits the growth by assumption. A lack of deposition by the precursor alone, or a window's upper end, is therefore no sign that it's stable. In the other limit, if its carbon can also become graphite with no barrier, which may be too easy, the precursor alone first goes on depositing at 225 °C in rev-vdW-DF2. Only bare C atoms and chains become graphite, so any other fragments can jam the face, and delay that by over 100 K. Near or below the simulated amounts of O*, DFT's layers rebuild the face or react, so their saturation is unsure, and a real face may go on reacting.", "rev-vdW-DF2": 523.0, "r²SCAN+rVV10": 798.0, "optB88-vdW": 673.0, "RPBE": 473.0}]}, {"quantity": "the lowest temperature at which one dose of the precursor by itself leaves a C atom a nm² in broken ligands, in K", "methods_and_checks": ["Our own mean-field simulations of thermal ALD on one face of the film, every 25 °C from 50 to 650 °C, with rate constants from plane-wave DFT: rev-vdW-DF2's structures and vibrations, and each functional's single points. Doses are 10 Pa of the precursor for 2 s and 100 Pa of each co-reactant for 10 s. optB88-vdW is close kin to rev-vdW-DF2, and RPBE has no dispersion, which can give a molecule a false barrier to landing. The model has only the film's own surface and buries free carbon only where a quantity says so, so it can miss the decomposition that ends a real window. It assumes that by-products never return, so that an uphill cycle can run, that a dose of Si or B limits itself, and that just one layer of a compound film can react in a cycle, and mixes freely. It also assumes that H and a co-reactant's own species don't crowd the precursor's, though in DFT's layers they do. Many windows rest on that, so a note gives rev-vdW-DF2's value with shared crowding where it differs. Each cycle has its own list of steps, whose choice can change a carbon-bearing precursor's growth hundreds of times, and decide whether there is any. A full layer can jam, since a step's products need their whole size in it, which can give a false lack of growth. Growth can be very sensitive to those sizes: making one residue 7% smaller cut one cycle's a hundredfold, and giving fragments that differ only in H their own sizes, in place of one, moved some onsets by over 200 K, in several functionals alike. Growth counts as the film's where it's near its composition, the precursor doesn't go on depositing with its residues, and no one foreign solid stays favoured, with over one atom a nm² of its foreign elements on the face, through all the doses (in unlimited growth, the precursor's) of the last cycle, or of most of the last ones where they swing. One usually is after some dose, so a real film may be impure. Growth doesn't count as self-limited where a longer dose of the precursor, or of a co-reactant with Al or Zn, was found to raise the deposit steeply, to several layers. All four functionals put every checked deposition from a halide, a carbonyl or RuO4 too far uphill, by about half of its enthalpy's mean size, so a lack of growth, or etching, may be false even where they agree. This model missed our pass mark against published processes (70% of each outcome right, and temperatures within 50 K, better than guessing their median and 75% in order). So did an earlier version, whose cases guided its changes. It ran at its own doses, on flat faces, and is fitted to no case, but wasn't built blind to any. Growth counted, self-limited or not, at any temperature that the paper tried, unless one foreign solid stayed favoured. The figures are rev-vdW-DF2's. Its new cases are too few for a pass. Of 6 processes that grew the metal, it grew it in 3, but all of those are just old cases with one more dose. In 6 that grew an oxide or a nitride, it grew no metal, but nothing else either. For 7 precursors, its temperatures of decomposition were a mean 219 K from the published ones (42% of the absolute temperature; +162 K with its sign), or 120 K (23%; +40 K) if their carbon can become graphite, against 85 K for guessing their median. Many of the published ones are only upper bounds, and one is disputed. On the old cases, which are no test of the changes, it grew the metal in 19 of the 24 that did (RPBE in 4, and rev-vdW-DF2 in 2 if every adsorbate crowds every other), and wrongly in 3 of the 11 that didn't. It was off by 78 K (16%; +58 K) in 18 lowest reported temperatures of growth, against 47 K for guessing, and by 267 K (50%; +255 K) in 8 of decomposition, or 126 K (24%; +37 K) with graphite, against 86 K. Temperatures outside 50 to 650 °C count as those ends, and without graphite 9 of the 15 precursors didn't decompose below 650 °C. Most of the processes that grew the metal burn the ligands of Ru, Rh or Ir, and none confirms the model's growth from a chloride, or of a silicide or an aluminide. The model also missed our pass mark on published processes for Co, Cu, Ni, Pt, W and four nitrides, with no silicide or aluminide among them. They were listed beforehand, but the model was then changed after runs on closely related cycles, and a few weren't calculated. In rev-vdW-DF2 it grew the metal in 13 of 15 that did (7 if every adsorbate crowds every other, and 4 in RPBE), though two of those were only a Cu precursor's own decomposition. The count stayed at 13 until more of nitrogen's steps were added, which made it 14, but that came after these results had been seen, so the gain is no test. It grew the metal in just 2 of 12 more that had been set aside as poorer tests. It grew a conducting nitride in 2 of 10 that did, and only from 450 °C. Of 28 that gave an oxide, another nitride or nothing, it wrongly grew the conductor in 11 (4 with that crowding), and nothing in 14. With O₂ or O₃ as the only co-reactant, all 12 processes of Co, Cu, Ni and W really gave oxides, but it gave the metal in 7. It was off by a mean 122 K (23% of the absolute temperature; +89 K with its sign) in 11 lowest reported temperatures of growth, most of all on the nitrides, against 79 K for guessing their median. In 11 temperatures of decomposition, many only bounds and none on Cu or Ni, it was off by 264 K (51%; +264 K), or 135 K (26%; +84 K) with graphite, against 66 K. Those figures count as 650 °C the 2 that didn't grow below that, and the 7 that didn't decompose (1 with graphite)."], "members": [{"member": "NiAl(100)", "note": "Perhaps lower in optB88-vdW. With shared crowding, 373 K. Any metal from the precursor by itself grows at this compound face's rates, though it would soon cover the face, so such growth may be false. As the precursor lands, a ligand already lets go of much of its hold on the metal, so its binding includes that, and its first barriers aren't those of the whole molecule. Whether a search finds such a form is partly chance, and can make similar precursors' binding differ by over 2 eV. The precursor's carbon has no sink in the model's main runs, so any that stays shuts the face, and limits the growth by assumption. A lack of deposition by the precursor alone, or a window's upper end, is therefore no sign that it's stable. In the other limit, if its carbon can also become graphite with no barrier, which may be too easy, the precursor alone first goes on depositing at 50 °C in rev-vdW-DF2. Only bare C atoms and chains become graphite, so any other fragments can jam the face, and delay that by over 100 K. Near or below the simulated amounts of O*, DFT's layers rebuild the face or react, so their saturation is unsure, and a real face may go on reacting.", "rev-vdW-DF2": 398.0, "r²SCAN+rVV10": 423.0, "optB88-vdW": 323.0, "RPBE": 423.0}, {"member": "NiAl(110)", "note": "None up to 923 K in RPBE. With shared crowding, 423 K. Any metal from the precursor by itself grows at this compound face's rates, though it would soon cover the face, so such growth may be false. The precursor's carbon has no sink in the model's main runs, so any that stays shuts the face, and limits the growth by assumption. A lack of deposition by the precursor alone, or a window's upper end, is therefore no sign that it's stable. In the other limit, if its carbon can also become graphite with no barrier, which may be too easy, the precursor alone first goes on depositing at 75 °C in rev-vdW-DF2. Only bare C atoms and chains become graphite, so any other fragments can jam the face, and delay that by over 100 K.", "rev-vdW-DF2": 398.0, "r²SCAN+rVV10": 398.0}, {"member": "Ni₂Al₃(10-11)", "note": "None up to 923 K in RPBE. Any metal from the precursor by itself grows at this compound face's rates, though it would soon cover the face, so such growth may be false. As the precursor lands, a ligand already lets go of much of its hold on the metal, so its binding includes that, and its first barriers aren't those of the whole molecule. Whether a search finds such a form is partly chance, and can make similar precursors' binding differ by over 2 eV. The precursor's carbon has no sink in the model's main runs, so any that stays shuts the face, and limits the growth by assumption. A lack of deposition by the precursor alone, or a window's upper end, is therefore no sign that it's stable. In the other limit, if its carbon can also become graphite with no barrier, which may be too easy, the precursor alone first goes on depositing at 225 °C in rev-vdW-DF2. Only bare C atoms and chains become graphite, so any other fragments can jam the face, and delay that by over 100 K. Near or below the simulated amounts of O*, DFT's layers rebuild the face or react, so their saturation is unsure, and a real face may go on reacting.", "rev-vdW-DF2": 473.0, "r²SCAN+rVV10": 473.0, "optB88-vdW": 473.0}]}, {"quantity": "the lowest temperature at which the precursor by itself goes on depositing if its carbon can also become graphite with no barrier, in K", "methods_and_checks": ["Our own mean-field simulations of thermal ALD on one face of the film, every 25 °C from 50 to 650 °C, with rate constants from plane-wave DFT: rev-vdW-DF2's structures and vibrations, and each functional's single points. Doses are 10 Pa of the precursor for 2 s and 100 Pa of each co-reactant for 10 s. optB88-vdW is close kin to rev-vdW-DF2, and RPBE has no dispersion, which can give a molecule a false barrier to landing. The model has only the film's own surface and buries free carbon only where a quantity says so, so it can miss the decomposition that ends a real window. It assumes that by-products never return, so that an uphill cycle can run, that a dose of Si or B limits itself, and that just one layer of a compound film can react in a cycle, and mixes freely. It also assumes that H and a co-reactant's own species don't crowd the precursor's, though in DFT's layers they do. Many windows rest on that, so a note gives rev-vdW-DF2's value with shared crowding where it differs. Each cycle has its own list of steps, whose choice can change a carbon-bearing precursor's growth hundreds of times, and decide whether there is any. A full layer can jam, since a step's products need their whole size in it, which can give a false lack of growth. Growth can be very sensitive to those sizes: making one residue 7% smaller cut one cycle's a hundredfold, and giving fragments that differ only in H their own sizes, in place of one, moved some onsets by over 200 K, in several functionals alike. Growth counts as the film's where it's near its composition, the precursor doesn't go on depositing with its residues, and no one foreign solid stays favoured, with over one atom a nm² of its foreign elements on the face, through all the doses (in unlimited growth, the precursor's) of the last cycle, or of most of the last ones where they swing. One usually is after some dose, so a real film may be impure. Growth doesn't count as self-limited where a longer dose of the precursor, or of a co-reactant with Al or Zn, was found to raise the deposit steeply, to several layers. All four functionals put every checked deposition from a halide, a carbonyl or RuO4 too far uphill, by about half of its enthalpy's mean size, so a lack of growth, or etching, may be false even where they agree. This model missed our pass mark against published processes (70% of each outcome right, and temperatures within 50 K, better than guessing their median and 75% in order). So did an earlier version, whose cases guided its changes. It ran at its own doses, on flat faces, and is fitted to no case, but wasn't built blind to any. Growth counted, self-limited or not, at any temperature that the paper tried, unless one foreign solid stayed favoured. The figures are rev-vdW-DF2's. Its new cases are too few for a pass. Of 6 processes that grew the metal, it grew it in 3, but all of those are just old cases with one more dose. In 6 that grew an oxide or a nitride, it grew no metal, but nothing else either. For 7 precursors, its temperatures of decomposition were a mean 219 K from the published ones (42% of the absolute temperature; +162 K with its sign), or 120 K (23%; +40 K) if their carbon can become graphite, against 85 K for guessing their median. Many of the published ones are only upper bounds, and one is disputed. On the old cases, which are no test of the changes, it grew the metal in 19 of the 24 that did (RPBE in 4, and rev-vdW-DF2 in 2 if every adsorbate crowds every other), and wrongly in 3 of the 11 that didn't. It was off by 78 K (16%; +58 K) in 18 lowest reported temperatures of growth, against 47 K for guessing, and by 267 K (50%; +255 K) in 8 of decomposition, or 126 K (24%; +37 K) with graphite, against 86 K. Temperatures outside 50 to 650 °C count as those ends, and without graphite 9 of the 15 precursors didn't decompose below 650 °C. Most of the processes that grew the metal burn the ligands of Ru, Rh or Ir, and none confirms the model's growth from a chloride, or of a silicide or an aluminide. The model also missed our pass mark on published processes for Co, Cu, Ni, Pt, W and four nitrides, with no silicide or aluminide among them. They were listed beforehand, but the model was then changed after runs on closely related cycles, and a few weren't calculated. In rev-vdW-DF2 it grew the metal in 13 of 15 that did (7 if every adsorbate crowds every other, and 4 in RPBE), though two of those were only a Cu precursor's own decomposition. The count stayed at 13 until more of nitrogen's steps were added, which made it 14, but that came after these results had been seen, so the gain is no test. It grew the metal in just 2 of 12 more that had been set aside as poorer tests. It grew a conducting nitride in 2 of 10 that did, and only from 450 °C. Of 28 that gave an oxide, another nitride or nothing, it wrongly grew the conductor in 11 (4 with that crowding), and nothing in 14. With O₂ or O₃ as the only co-reactant, all 12 processes of Co, Cu, Ni and W really gave oxides, but it gave the metal in 7. It was off by a mean 122 K (23% of the absolute temperature; +89 K with its sign) in 11 lowest reported temperatures of growth, most of all on the nitrides, against 79 K for guessing their median. In 11 temperatures of decomposition, many only bounds and none on Cu or Ni, it was off by 264 K (51%; +264 K), or 135 K (26%; +84 K) with graphite, against 66 K. Those figures count as 650 °C the 2 that didn't grow below that, and the 7 that didn't decompose (1 with graphite)."], "members": [{"member": "NiAl(100)", "note": "Perhaps lower in rev-vdW-DF2, r²SCAN+rVV10 and optB88-vdW. With shared crowding, 373 K. Any metal from the precursor by itself grows at this compound face's rates, though it would soon cover the face, so such growth may be false. As the precursor lands, a ligand already lets go of much of its hold on the metal, so its binding includes that, and its first barriers aren't those of the whole molecule. Whether a search finds such a form is partly chance, and can make similar precursors' binding differ by over 2 eV. The precursor's carbon has no sink in the model's main runs, so any that stays shuts the face, and limits the growth by assumption. A lack of deposition by the precursor alone, or a window's upper end, is therefore no sign that it's stable. In the other limit, if its carbon can also become graphite with no barrier, which may be too easy, the precursor alone first goes on depositing at 50 °C in rev-vdW-DF2. Only bare C atoms and chains become graphite, so any other fragments can jam the face, and delay that by over 100 K. Near or below the simulated amounts of O*, DFT's layers rebuild the face or react, so their saturation is unsure, and a real face may go on reacting.", "rev-vdW-DF2": 323.0, "r²SCAN+rVV10": 323.0, "optB88-vdW": 323.0, "RPBE": 398.0}, {"member": "NiAl(110)", "note": "No temperature can be given in RPBE. With shared crowding, 398 K. Any metal from the precursor by itself grows at this compound face's rates, though it would soon cover the face, so such growth may be false. The precursor's carbon has no sink in the model's main runs, so any that stays shuts the face, and limits the growth by assumption. A lack of deposition by the precursor alone, or a window's upper end, is therefore no sign that it's stable. In the other limit, if its carbon can also become graphite with no barrier, which may be too easy, the precursor alone first goes on depositing at 75 °C in rev-vdW-DF2. Only bare C atoms and chains become graphite, so any other fragments can jam the face, and delay that by over 100 K.", "rev-vdW-DF2": 348.0, "optB88-vdW": 398.0}, {"member": "Ni₂Al₃(10-11)", "note": "With shared crowding, 523 K. Any metal from the precursor by itself grows at this compound face's rates, though it would soon cover the face, so such growth may be false. As the precursor lands, a ligand already lets go of much of its hold on the metal, so its binding includes that, and its first barriers aren't those of the whole molecule. Whether a search finds such a form is partly chance, and can make similar precursors' binding differ by over 2 eV. The precursor's carbon has no sink in the model's main runs, so any that stays shuts the face, and limits the growth by assumption. A lack of deposition by the precursor alone, or a window's upper end, is therefore no sign that it's stable. In the other limit, if its carbon can also become graphite with no barrier, which may be too easy, the precursor alone first goes on depositing at 225 °C in rev-vdW-DF2. Only bare C atoms and chains become graphite, so any other fragments can jam the face, and delay that by over 100 K. Near or below the simulated amounts of O*, DFT's layers rebuild the face or react, so their saturation is unsure, and a real face may go on reacting.", "rev-vdW-DF2": 498.0, "r²SCAN+rVV10": 523.0, "optB88-vdW": 498.0, "RPBE": 473.0}]}, {"quantity": "the width of the film's window of self-limited growth up to 400 °C, in K (25 for each temperature in it)", "methods_and_checks": ["Our own mean-field simulations of thermal ALD on one face of the film, every 25 °C from 50 to 650 °C, with rate constants from plane-wave DFT: rev-vdW-DF2's structures and vibrations, and each functional's single points. Doses are 10 Pa of the precursor for 2 s and 100 Pa of each co-reactant for 10 s. optB88-vdW is close kin to rev-vdW-DF2, and RPBE has no dispersion, which can give a molecule a false barrier to landing. The model has only the film's own surface and buries free carbon only where a quantity says so, so it can miss the decomposition that ends a real window. It assumes that by-products never return, so that an uphill cycle can run, that a dose of Si or B limits itself, and that just one layer of a compound film can react in a cycle, and mixes freely. It also assumes that H and a co-reactant's own species don't crowd the precursor's, though in DFT's layers they do. Many windows rest on that, so a note gives rev-vdW-DF2's value with shared crowding where it differs. Each cycle has its own list of steps, whose choice can change a carbon-bearing precursor's growth hundreds of times, and decide whether there is any. A full layer can jam, since a step's products need their whole size in it, which can give a false lack of growth. Growth can be very sensitive to those sizes: making one residue 7% smaller cut one cycle's a hundredfold, and giving fragments that differ only in H their own sizes, in place of one, moved some onsets by over 200 K, in several functionals alike. Growth counts as the film's where it's near its composition, the precursor doesn't go on depositing with its residues, and no one foreign solid stays favoured, with over one atom a nm² of its foreign elements on the face, through all the doses (in unlimited growth, the precursor's) of the last cycle, or of most of the last ones where they swing. One usually is after some dose, so a real film may be impure. Growth doesn't count as self-limited where a longer dose of the precursor, or of a co-reactant with Al or Zn, was found to raise the deposit steeply, to several layers. All four functionals put every checked deposition from a halide, a carbonyl or RuO4 too far uphill, by about half of its enthalpy's mean size, so a lack of growth, or etching, may be false even where they agree. This model missed our pass mark against published processes (70% of each outcome right, and temperatures within 50 K, better than guessing their median and 75% in order). So did an earlier version, whose cases guided its changes. It ran at its own doses, on flat faces, and is fitted to no case, but wasn't built blind to any. Growth counted, self-limited or not, at any temperature that the paper tried, unless one foreign solid stayed favoured. The figures are rev-vdW-DF2's. Its new cases are too few for a pass. Of 6 processes that grew the metal, it grew it in 3, but all of those are just old cases with one more dose. In 6 that grew an oxide or a nitride, it grew no metal, but nothing else either. For 7 precursors, its temperatures of decomposition were a mean 219 K from the published ones (42% of the absolute temperature; +162 K with its sign), or 120 K (23%; +40 K) if their carbon can become graphite, against 85 K for guessing their median. Many of the published ones are only upper bounds, and one is disputed. On the old cases, which are no test of the changes, it grew the metal in 19 of the 24 that did (RPBE in 4, and rev-vdW-DF2 in 2 if every adsorbate crowds every other), and wrongly in 3 of the 11 that didn't. It was off by 78 K (16%; +58 K) in 18 lowest reported temperatures of growth, against 47 K for guessing, and by 267 K (50%; +255 K) in 8 of decomposition, or 126 K (24%; +37 K) with graphite, against 86 K. Temperatures outside 50 to 650 °C count as those ends, and without graphite 9 of the 15 precursors didn't decompose below 650 °C. Most of the processes that grew the metal burn the ligands of Ru, Rh or Ir, and none confirms the model's growth from a chloride, or of a silicide or an aluminide. The model also missed our pass mark on published processes for Co, Cu, Ni, Pt, W and four nitrides, with no silicide or aluminide among them. They were listed beforehand, but the model was then changed after runs on closely related cycles, and a few weren't calculated. In rev-vdW-DF2 it grew the metal in 13 of 15 that did (7 if every adsorbate crowds every other, and 4 in RPBE), though two of those were only a Cu precursor's own decomposition. The count stayed at 13 until more of nitrogen's steps were added, which made it 14, but that came after these results had been seen, so the gain is no test. It grew the metal in just 2 of 12 more that had been set aside as poorer tests. It grew a conducting nitride in 2 of 10 that did, and only from 450 °C. Of 28 that gave an oxide, another nitride or nothing, it wrongly grew the conductor in 11 (4 with that crowding), and nothing in 14. With O₂ or O₃ as the only co-reactant, all 12 processes of Co, Cu, Ni and W really gave oxides, but it gave the metal in 7. It was off by a mean 122 K (23% of the absolute temperature; +89 K with its sign) in 11 lowest reported temperatures of growth, most of all on the nitrides, against 79 K for guessing their median. In 11 temperatures of decomposition, many only bounds and none on Cu or Ni, it was off by 264 K (51%; +264 K), or 135 K (26%; +84 K) with graphite, against 66 K. Those figures count as 650 °C the 2 that didn't grow below that, and the 7 that didn't decompose (1 with graphite)."], "members": [{"member": "NiAl(100)", "note": "Any metal from the precursor by itself grows at this compound face's rates, though it would soon cover the face, so such growth may be false. As the precursor lands, a ligand already lets go of much of its hold on the metal, so its binding includes that, and its first barriers aren't those of the whole molecule. Whether a search finds such a form is partly chance, and can make similar precursors' binding differ by over 2 eV. The precursor's carbon has no sink in the model's main runs, so any that stays shuts the face, and limits the growth by assumption. A lack of deposition by the precursor alone, or a window's upper end, is therefore no sign that it's stable. In the other limit, if its carbon can also become graphite with no barrier, which may be too easy, the precursor alone first goes on depositing at 50 °C in rev-vdW-DF2. Only bare C atoms and chains become graphite, so any other fragments can jam the face, and delay that by over 100 K. At 100 °C in r²SCAN+rVV10 the cycles don't settle, but swing, and their mean is given. Such swings need the model's uniform layer, and may not be real. In rev-vdW-DF2 at 50 and 225 to 250 °C a dose converts or removes nearly all of the main solid in the one layer within reach, so with a deeper reach it might go on. Near or below the simulated amounts of O*, DFT's layers rebuild the face or react, so their saturation is unsure, and a real face may go on reacting.", "rev-vdW-DF2": 0.0, "r²SCAN+rVV10": 0.0, "optB88-vdW": 0.0, "RPBE": 0.0}, {"member": "NiAl(110)", "note": "Any metal from the precursor by itself grows at this compound face's rates, though it would soon cover the face, so such growth may be false. The precursor's carbon has no sink in the model's main runs, so any that stays shuts the face, and limits the growth by assumption. A lack of deposition by the precursor alone, or a window's upper end, is therefore no sign that it's stable. In the other limit, if its carbon can also become graphite with no barrier, which may be too easy, the precursor alone first goes on depositing at 75 °C in rev-vdW-DF2. Only bare C atoms and chains become graphite, so any other fragments can jam the face, and delay that by over 100 K. Near or below the simulated amounts of Al(CH3)*, DFT's layers rebuild the face or react, so their saturation is unsure, and a real face may go on reacting.", "rev-vdW-DF2": 0.0, "r²SCAN+rVV10": 0.0, "optB88-vdW": 0.0, "RPBE": 0.0}, {"member": "Ni₂Al₃(10-11)", "note": "With shared crowding, 25 K. Any metal from the precursor by itself grows at this compound face's rates, though it would soon cover the face, so such growth may be false. As the precursor lands, a ligand already lets go of much of its hold on the metal, so its binding includes that, and its first barriers aren't those of the whole molecule. Whether a search finds such a form is partly chance, and can make similar precursors' binding differ by over 2 eV. The precursor's carbon has no sink in the model's main runs, so any that stays shuts the face, and limits the growth by assumption. A lack of deposition by the precursor alone, or a window's upper end, is therefore no sign that it's stable. In the other limit, if its carbon can also become graphite with no barrier, which may be too easy, the precursor alone first goes on depositing at 225 °C in rev-vdW-DF2. Only bare C atoms and chains become graphite, so any other fragments can jam the face, and delay that by over 100 K. In rev-vdW-DF2 at 50 to 125 and 250 to 400 °C a dose converts or removes nearly all of the main solid in the one layer within reach, so with a deeper reach it might go on. Near or below the simulated amounts of O*, DFT's layers rebuild the face or react, so their saturation is unsure, and a real face may go on reacting.", "rev-vdW-DF2": 0.0, "r²SCAN+rVV10": 0.0, "optB88-vdW": 0.0, "RPBE": 0.0}], "agreement": {"margin": 25.0, "all methods but RPBE": {"on_each_member's_sign": {"agree": 0, "disagree": 0, "too_close_to_tell": 3}, "on_each_pair's_order": {"agree": 0, "disagree": 0, "too_close_to_tell": 3}}, "all methods": {"on_each_member's_sign": {"agree": 0, "disagree": 0, "too_close_to_tell": 3}, "on_each_pair's_order": {"agree": 0, "disagree": 0, "too_close_to_tell": 3}}, "r²SCAN+rVV10 against rev-vdW-DF2": {"on_each_member's_sign": {"agree": 0, "disagree": 0, "too_close_to_tell": 3}, "on_each_pair's_order": {"agree": 0, "disagree": 0, "too_close_to_tell": 3}, "mean_difference": 0.0, "mean_absolute_difference_as_percent_of_the_mean_size": null, "mean_absolute_difference_in_changes_between_members_as_percent_of_their_mean_size": null}, "optB88-vdW against rev-vdW-DF2": {"on_each_member's_sign": {"agree": 0, "disagree": 0, "too_close_to_tell": 3}, "on_each_pair's_order": {"agree": 0, "disagree": 0, "too_close_to_tell": 3}, "mean_difference": 0.0, "mean_absolute_difference_as_percent_of_the_mean_size": null, "mean_absolute_difference_in_changes_between_members_as_percent_of_their_mean_size": null}, "RPBE against rev-vdW-DF2": {"on_each_member's_sign": {"agree": 0, "disagree": 0, "too_close_to_tell": 3}, "on_each_pair's_order": {"agree": 0, "disagree": 0, "too_close_to_tell": 3}, "mean_difference": 0.0, "mean_absolute_difference_as_percent_of_the_mean_size": null, "mean_absolute_difference_in_changes_between_members_as_percent_of_their_mean_size": null}}}]}